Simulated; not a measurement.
{"material": "P6₃/mmc Pr(0001) on P6₃mc CdSe(11-20)", "family": "metals on semiconductors and insulators", "design": {"substrate": "CdSe", "film": "Pr", "fit": 1}, "method": "One abrupt interface between two stoichiometric slabs in vacuum, at 0 K, with the film strained to the substrate. Indices are on the axes of each space group's standard setting. Each crystal was relaxed beforehand in r²SCAN+rVV10 in VASP. The learned potential PET-MAD ranked its faces and endings, and with D3 chose the arrangement, and but for magnetic metals and some other magnets set the film's thinning and inner displacements and each slab's far face, which DFT holds as they are. r²SCAN+rVV10 in our DFT code (PAW, 480 eV, dipole correction) relaxed up to 6 Å on each side of the interface, and the same atoms of each slab alone, for up to three pairs of endings. The values are those of the pair with the highest work of separation less the cost of its two cuts, which is the potential's less what the bare slabs gain in DFT. Band edges are those of the unstrained bulk crystals in HSE06, plus any spin–orbit shift from r²SCAN in VASP, lined up by the atoms' potentials in each slab's middle, and followed to the interface along any field there.", "check_against_measurements": {"summary": "The barriers were compared with published measurements on 249 pairs, whatever face was measured and with a pair's two barriers related by its measured gap, and were 0.45 eV off for electrons and 0.53 for holes (root mean square), with the largest misses on wide gaps. Their differences between two substrates under one metal beat predicting none, though for electrons only narrowly without the gaps of over 5 eV, but those between two metals on one substrate didn't: they were 0.44 eV off against 0.38, though 70% of those measured at 0.2 eV or more had the right sign. The works were compared with those of 62 pairs, mostly from liquid drops on ceramics or glass and then raised by 28% (the median by which the solid metals' calculated surface energies exceed their liquids' measured surface tensions), and were 0.76 J/m² too high on average, most of all on nitrides, SiC and diamond, and their differences were worse than predicting none (1.04 against 0.54 J/m²). The dipole is unchecked. Where two metals' barriers were calculated to differ by 0.65 eV or more, the measured difference was typically a third of that, so a ranking of metals is the calculation's, and may not hold in real contacts. The 25 electron barriers that were calculated at 0.6 eV or less, with 1.5 eV or more for holes, were 0.5 eV too low on average. About a fifth of the library was added after this comparison: most of its magnets, ordered alloys and semimetals, every crystal of over 24 atoms, and those with Pr, Nd or a noble gas. Eleven electron barriers with those metals, seven of them Cr's, were then 0.77 eV off, or 0.43 without Cr on BN, which was 2.2 eV too low. Three more were stopped unfinished.", "properties": {"electron barrier": {"bar": "missed, with an error in a change of substrate of 0.63 eV, against a bar of 0.40 and 1.31 for predicting no change", "least_change_taken_as_resolved": "0.65 eV"}, "hole barrier": {"bar": "missed, with an error in a change of substrate of 0.80 eV, against a bar of 0.40 and 1.71 for predicting no change", "least_change_taken_as_resolved": "0.8 eV"}}, "failed": {"a barrier's change between two metals on one substrate": "an error of 0.44 eV, against a bar of 0.40 and 0.38 for predicting no change", "work of separation": "an error in a change of 1.04 J/m², against a bar of 0.45 and 0.54 for predicting no change"}}, "known_limit": "Against measurements of liquid metals on crystals with a gap, this method's works of separation did worse than predicting no change. They are those of ideal, clean faces, and can be many times the measured ones, above all on diamond, SiC and nitrides.", "warnings": ["The 4f electrons of Pr are held in the core, as for a trivalent atom, by pslibrary's PAW files with an added f projector that was set by agreement with VASP.", "Nothing tests how far the two crystals would react in time, or whether this interface could be grown. Other faces, endings or oxygen contents can give very different values."], "caution": "Some of these results are doubtful; see the notes after them.", "substrate": {"formula": "CdSe", "space_group": "P6_3mc", "lattice_lengths_A": [4.328, 4.328, 7.049], "face": "(11-20)", "cells_in_the_ending": 1, "outer_planes_before_relaxing": "Cd₂Se₂, Cd₂Se₂ at 2.2 Å", "on_the_relaxed_bare_face": "each element's outermost atom lies at a depth of 0.0 Å for Se and 0.7 Å for Cd", "hse06_gap_eV": 1.46, "r2scan_rvv10_gap_without_spin_orbit_coupling_eV": 1.08, "spin_orbit_coupling_included": true, "bare_ionisation_energy_eV": 6.15, "bare_electron_affinity_eV": 4.69}, "film": {"formula": "Pr", "space_group": "P6_3/mmc", "lattice_lengths_A": [3.727, 3.727, 11.948], "face": "(0001)", "cells_in_the_ending": 1, "outer_planes_before_relaxing": "Pr, Pr at 3.0 Å", "note": "The lattice lengths are the unstrained crystal's, and the bare levels the strained film's.", "bare_work_function_eV": 3.34}, "fit": "13 cells of Pr(0001) on 3 of CdSe(11-20), with [4-510] along [1-101], in 158.5 Å² and 184 atoms; the film is strained by +4.7% and −3.2% in the plane and −1.0% along its normal", "values": {"electron_barrier_eV": -0.3, "hole_barrier_eV": 1.76, "work_of_separation_J_per_m2": 1.85, "shortest_distance_across_A": 2.87, "interface_dipole_eV": -1.05}, "standard_errors": {"electron_barrier_eV": 0.3, "hole_barrier_eV": 0.3, "interface_dipole_eV": 0.3}, "definitions": {"electron_barrier_eV": "The substrate's conduction edge less the Fermi level.", "hole_barrier_eV": "The Fermi level less the substrate's valence edge.", "work_of_separation_J_per_m2": "The energy to part the interface into two relaxed slabs, with the film still strained.", "shortest_distance_across_A": "The shortest distance between an atom of the substrate and one of the film.", "interface_dipole_eV": "How far joining raises the film's levels against the substrate's, from where a common vacuum level puts them.", "standard_errors": "Rough allowances for tied endings, a field in a slab, charge in r²SCAN's bands or a semimetal's gap on the k-mesh. They aren't statistical, and leave out the method's own error."}, "search": ["the learned potential PET-MAD, with D3's dispersion, relaxed 32 placings, and has a work of separation of 1.90 J/m² for this one", "CdSe ends, before relaxing and in one cell of its face, in Cd₂Se₂, Cd₂Se₂ at 2.2 Å", "Pr ends, before relaxing and in one cell of its face, in Pr, Pr at 3.0 Å", "the potential has no spin, and was given La in place of Pr"], "other_endings": [], "bonding": "shortest distance across 2.87 Å (Pr–Se, the film's atom first); contacts within 1.17 times their covalent radii and 0.7 Å of both atoms' shortest: Pr–Se 17.0 per nm² at 2.87–3.46 Å, Pr–Cd 15.1 per nm² at 3.10–3.67 Å", "structure": {"cell_A": [[7.049, 7.497, 0.0], [-14.097, 7.497, 0.0], [0.0, 0.0, 46.08]], "symbols": "Cd Cd Se Se Cd Cd Se Se Cd Cd Se Se Cd Cd Se Se Cd Cd Se Se Cd Cd Se Se Cd Cd Se Se Cd Cd Se Se Cd Cd Se Se Cd Cd Se Se Cd Cd Se Se Cd Cd Se Se Cd Cd Se Se Cd Cd Se Se Cd Cd Se Se Cd Cd Se Se Cd Cd Se Se Cd Cd Se Se Cd Cd Se Se Cd Cd Se Se Cd Cd Se Se Cd Cd Se Se Cd Cd Se Se Cd Cd Se Se Cd Cd Se Se Cd Cd Se Se Cd Cd Se Se Cd Cd Se Se Cd Cd Se Se Cd Cd Se Se Cd Cd Se Se Cd Cd Se Se Cd Cd Se Se Pr Pr Pr Pr Pr Pr Pr Pr Pr Pr Pr Pr Pr Pr Pr Pr Pr Pr Pr Pr Pr Pr Pr Pr Pr Pr Pr Pr Pr Pr Pr Pr Pr Pr Pr Pr Pr Pr Pr Pr Pr Pr Pr Pr Pr Pr Pr Pr Pr Pr Pr Pr", "substrate_atoms": 132, "positions_from_the_learned_potential_A": [[-7.43, 4.56, 7.42], [-3.91, 10.42, 7.42], [-2.79, 12.63, 6.72], [-6.31, 9.86, 6.72], [-0.02, 8.74, 8.96], [-10.6, 6.25, 8.96], [-2.7, 8.77, 9.06], [-6.23, 13.71, 9.06], [-7.08, 4.98, 11.24], [-3.56, 10.01, 11.24], [-2.69, 12.51, 11.17], [-6.21, 9.98, 11.17], [-0.0, 8.75, 13.36], [-10.57, 6.25, 13.36], [-2.65, 8.75, 13.36], [-6.18, 13.74, 13.36], [-7.05, 5.0, 15.52], [-3.53, 10.0, 15.52], [-2.65, 12.5, 15.52], [-6.18, 10.0, 15.52], [-0.0, 8.75, 17.69], [-10.57, 6.25, 17.69], [-2.65, 8.75, 17.69], [-6.18, 13.74, 17.69], [-7.05, 5.0, 19.85], [-3.53, 10.0, 19.85], [-2.65, 12.5, 19.85], [-6.18, 10.0, 19.85], [-0.0, 8.75, 22.01], [-10.57, 6.25, 22.01], [-2.65, 8.75, 22.01], [-6.18, 13.74, 22.01], [-7.01, 5.21, 24.28], [-3.68, 9.91, 24.14], [-2.62, 12.37, 24.08], [-6.3, 9.93, 24.35], [-0.22, 9.02, 26.16], [-10.82, 6.13, 25.95], [-2.8, 8.68, 26.39], [-6.38, 14.09, 26.21], [-8.4, 6.89, 28.55], [-2.21, 8.04, 28.92], [-3.68, 12.12, 28.24], [-5.33, 8.12, 29.44], [-7.43, 12.06, 7.42], [-10.96, 10.42, 7.42], [4.26, 5.13, 6.72], [0.74, 2.36, 6.72], [-7.07, 8.74, 8.96], [3.5, 6.25, 8.96], [-9.75, 8.77, 9.06], [0.82, 6.22, 9.06], [-7.08, 12.48, 11.24], [-10.6, 10.01, 11.24], [4.36, 5.01, 11.17], [0.84, 2.48, 11.17], [-7.05, 8.75, 13.36], [3.52, 6.25, 13.36], [-9.7, 8.75, 13.36], [0.87, 6.25, 13.36], [-7.05, 12.5, 15.52], [-10.57, 10.0, 15.52], [4.39, 5.0, 15.52], [0.87, 2.5, 15.52], [-7.05, 8.75, 17.69], [3.52, 6.25, 17.69], [-9.7, 8.75, 17.69], [0.87, 6.25, 17.69], [-7.05, 12.5, 19.85], [-10.57, 10.0, 19.85], [4.39, 5.0, 19.85], [0.87, 2.5, 19.85], [-7.05, 8.75, 22.01], [3.52, 6.25, 22.01], [-9.7, 8.75, 22.01], [0.87, 6.25, 22.01], [-7.05, 12.44, 24.1], [-10.52, 9.81, 24.29], [4.4, 4.85, 24.17], [0.93, 2.43, 24.14], [-6.98, 9.62, 27.01], [3.49, 6.31, 26.07], [-10.0, 8.6, 26.79], [0.82, 6.52, 25.93], [-7.25, 12.32, 28.08], [1.28, 3.14, 28.96], [3.97, 5.72, 28.71], [-0.58, 0.99, 29.47], [-0.38, 4.56, 7.42], [-3.91, 2.93, 7.42], [-2.79, 5.13, 6.72], [0.74, 9.86, 6.72], [-0.02, 1.24, 8.96], [-3.55, 6.25, 8.96], [4.35, 8.77, 9.06], [-6.23, 6.22, 9.06], [-0.03, 4.98, 11.24], [-3.56, 2.51, 11.24], [-2.69, 5.01, 11.17], [0.84, 9.98, 11.17], [-0.0, 1.25, 13.36], [-3.53, 6.25, 13.36], [4.39, 8.75, 13.36], [-6.18, 6.25, 13.36], [-0.0, 5.0, 15.52], [-3.53, 2.5, 15.52], [-2.65, 5.0, 15.52], [0.87, 10.0, 15.52], [-0.0, 1.25, 17.69], [-3.53, 6.25, 17.69], [4.39, 8.75, 17.69], [-6.18, 6.25, 17.69], [-0.0, 5.0, 19.85], [-3.53, 2.5, 19.85], [-2.65, 5.0, 19.85], [0.87, 10.0, 19.85], [-0.0, 1.25, 22.01], [-3.53, 6.25, 22.01], [4.39, 8.75, 22.01], [-6.18, 6.25, 22.01], [-0.05, 4.83, 23.94], [-3.61, 2.46, 24.13], [-2.69, 4.93, 24.17], [0.82, 10.17, 24.1], [-0.1, 1.69, 26.53], [-3.75, 6.23, 26.16], [4.26, 8.78, 26.33], [-6.37, 6.41, 26.52], [-0.35, 4.4, 27.12], [0.72, 6.68, 28.68], [-2.92, 4.43, 28.26], [0.57, 10.04, 28.61], [-9.49, 6.68, 39.36], [-7.7, 8.01, 36.59], [-7.62, 5.27, 33.57], [-7.55, 7.7, 31.51], [-6.24, 13.61, 39.36], [-11.49, 7.43, 36.59], [-4.43, 12.45, 33.11], [-11.96, 7.23, 28.98], [-3.53, 4.38, 39.36], [-1.73, 5.7, 36.59], [-1.82, 2.93, 33.71], [-1.46, 5.12, 30.73], [-0.28, 11.3, 39.36], [-5.53, 5.12, 36.59], [1.78, 10.16, 33.32], [-5.47, 5.24, 29.34], [-4.07, 10.72, 39.36], [-2.28, 12.04, 36.59], [-2.14, 9.81, 33.9], [-1.79, 11.58, 30.36], [-7.87, 10.15, 39.36], [-6.07, 11.47, 36.59], [-6.19, 9.06, 33.87], [-5.57, 10.87, 30.32], [-1.36, 1.49, 39.36], [0.44, 2.82, 36.59], [-6.48, 14.66, 33.98], [0.6, 2.05, 31.95], [1.89, 8.41, 39.36], [-3.36, 2.24, 36.59], [3.68, 7.32, 33.47], [3.56, 8.96, 29.23], [-1.9, 7.84, 39.36], [-0.11, 9.16, 36.59], [-0.19, 6.49, 33.62], [0.13, 8.57, 31.22], [-5.7, 7.26, 39.36], [-3.9, 8.58, 36.59], [-4.03, 5.84, 33.62], [-3.56, 8.26, 31.79], [4.06, 5.53, 39.36], [5.86, 6.85, 36.59], [-8.37, 11.36, 33.25], [-8.11, 13.55, 31.03], [0.27, 4.95, 39.36], [2.06, 6.28, 36.59], [2.35, 3.63, 33.78], [2.3, 5.38, 31.15], [-11.66, 9.57, 39.36], [-9.87, 10.89, 36.59], [-10.11, 8.2, 33.11], [-9.51, 10.26, 29.39]], "relaxed_positions_A": [[-7.43, 4.56, 7.42], [-3.91, 10.42, 7.42], [-2.79, 12.63, 6.72], [-6.31, 9.86, 6.72], [-0.02, 8.74, 8.96], [-10.6, 6.25, 8.96], [-2.7, 8.77, 9.06], [-6.23, 13.71, 9.06], [-7.08, 4.98, 11.24], [-3.56, 10.01, 11.24], [-2.69, 12.51, 11.17], [-6.21, 9.98, 11.17], [-0.0, 8.75, 13.36], [-10.57, 6.25, 13.36], [-2.65, 8.75, 13.36], [-6.18, 13.74, 13.36], [-7.05, 5.0, 15.52], [-3.53, 10.0, 15.52], [-2.65, 12.5, 15.52], [-6.18, 10.0, 15.52], [-0.0, 8.75, 17.69], [-10.57, 6.25, 17.69], [-2.65, 8.75, 17.69], [-6.18, 13.74, 17.69], [-7.05, 5.0, 19.85], [-3.53, 10.0, 19.85], [-2.65, 12.5, 19.85], [-6.18, 10.0, 19.85], [-0.0, 8.75, 22.01], [-10.57, 6.25, 22.01], [-2.65, 8.75, 22.01], [-6.18, 13.74, 22.01], [-7.0, 5.25, 24.33], [-3.66, 9.9, 24.19], [-2.61, 12.36, 24.06], [-6.29, 9.89, 24.35], [-0.11, 9.08, 26.18], [-10.8, 6.09, 25.97], [-2.7, 8.7, 26.39], [-6.36, 14.11, 26.13], [-8.39, 6.8, 28.52], [-2.04, 8.32, 28.98], [-3.67, 12.15, 28.29], [-5.1, 8.06, 29.33], [-7.43, 12.06, 7.42], [-10.96, 10.42, 7.42], [4.26, 5.13, 6.72], [0.74, 2.36, 6.72], [-7.07, 8.74, 8.96], [3.5, 6.25, 8.96], [-9.75, 8.77, 9.06], [0.82, 6.22, 9.06], [-7.08, 12.48, 11.24], [-10.6, 10.01, 11.24], [4.36, 5.01, 11.17], [0.84, 2.48, 11.17], [-7.05, 8.75, 13.36], [3.52, 6.25, 13.36], [-9.7, 8.75, 13.36], [0.87, 6.25, 13.36], [-7.05, 12.5, 15.52], [-10.57, 10.0, 15.52], [4.39, 5.0, 15.52], [0.87, 2.5, 15.52], [-7.05, 8.75, 17.69], [3.52, 6.25, 17.69], [-9.7, 8.75, 17.69], [0.87, 6.25, 17.69], [-7.05, 12.5, 19.85], [-10.57, 10.0, 19.85], [4.39, 5.0, 19.85], [0.87, 2.5, 19.85], [-7.05, 8.75, 22.01], [3.52, 6.25, 22.01], [-9.7, 8.75, 22.01], [0.87, 6.25, 22.01], [-7.02, 12.4, 24.11], [-10.51, 9.79, 24.34], [4.42, 4.83, 24.12], [0.96, 2.52, 24.05], [-6.9, 9.51, 27.09], [3.56, 6.3, 26.06], [-9.96, 8.57, 26.74], [0.89, 6.58, 25.99], [-7.21, 12.37, 28.03], [1.52, 3.18, 28.76], [4.04, 5.66, 28.66], [-0.63, 1.04, 29.36], [-0.38, 4.56, 7.42], [-3.91, 2.93, 7.42], [-2.79, 5.13, 6.72], [0.74, 9.86, 6.72], [-0.02, 1.24, 8.96], [-3.55, 6.25, 8.96], [4.35, 8.77, 9.06], [-6.23, 6.22, 9.06], [-0.03, 4.98, 11.24], [-3.56, 2.51, 11.24], [-2.69, 5.01, 11.17], [0.84, 9.98, 11.17], [-0.0, 1.25, 13.36], [-3.53, 6.25, 13.36], [4.39, 8.75, 13.36], [-6.18, 6.25, 13.36], [-0.0, 5.0, 15.52], [-3.53, 2.5, 15.52], [-2.65, 5.0, 15.52], [0.87, 10.0, 15.52], [-0.0, 1.25, 17.69], [-3.53, 6.25, 17.69], [4.39, 8.75, 17.69], [-6.18, 6.25, 17.69], [-0.0, 5.0, 19.85], [-3.53, 2.5, 19.85], [-2.65, 5.0, 19.85], [0.87, 10.0, 19.85], [-0.0, 1.25, 22.01], [-3.53, 6.25, 22.01], [4.39, 8.75, 22.01], [-6.18, 6.25, 22.01], [-0.04, 4.94, 24.07], [-3.6, 2.53, 24.12], [-2.67, 5.0, 24.18], [0.83, 10.21, 24.05], [0.0, 1.77, 26.46], [-3.71, 6.25, 26.27], [4.34, 8.78, 26.23], [-6.32, 6.39, 26.56], [-0.41, 4.42, 27.33], [0.77, 6.66, 28.75], [-2.96, 4.41, 28.27], [0.57, 10.16, 28.64], [-9.58, 6.23, 39.59], [-7.78, 7.55, 36.82], [-7.64, 5.31, 33.79], [-7.43, 7.8, 31.3], [-6.32, 13.15, 39.59], [-11.58, 6.97, 36.82], [-4.46, 12.09, 33.47], [-12.0, 7.28, 28.9], [-3.61, 3.92, 39.59], [-1.82, 5.24, 36.82], [-1.83, 2.93, 33.8], [-1.47, 5.17, 30.75], [-0.36, 10.84, 39.59], [-5.61, 4.66, 36.82], [1.67, 10.06, 33.86], [-5.43, 5.21, 29.62], [-4.16, 10.26, 39.59], [-2.36, 11.58, 36.82], [-2.04, 9.59, 34.03], [-1.89, 11.68, 30.55], [-7.95, 9.69, 39.59], [-6.16, 11.01, 36.82], [-6.19, 8.91, 34.12], [-5.65, 10.8, 30.23], [-1.45, 1.04, 39.59], [0.35, 2.36, 36.82], [-6.62, 14.85, 34.1], [0.7, 2.2, 31.63], [1.81, 7.96, 39.59], [-3.44, 1.78, 36.82], [3.71, 7.06, 33.77], [3.48, 8.91, 29.03], [-1.99, 7.38, 39.59], [-0.19, 8.7, 36.82], [-0.15, 6.34, 33.87], [0.25, 8.57, 31.21], [-5.78, 6.8, 39.59], [-3.99, 8.12, 36.82], [-4.04, 5.78, 33.73], [-3.51, 8.24, 31.71], [3.98, 5.07, 39.59], [5.77, 6.39, 36.82], [-8.5, 11.32, 33.26], [-8.07, 13.68, 31.0], [0.18, 4.5, 39.59], [1.98, 5.82, 36.82], [2.09, 3.45, 34.25], [2.33, 5.38, 31.15], [-11.75, 9.11, 39.59], [-9.95, 10.43, 36.82], [-10.22, 8.06, 33.18], [-9.39, 10.23, 29.36]], "largest_force_eV_per_A": 0.076}, "notes_on_the_results": {"warnings": ["The Fermi level has reached r²SCAN's own conduction band, whose carriers hold it back, so the barriers are less sure. The edges are read just behind the relaxed atoms.", "A negative barrier's size isn't reliable, since the edges were corrected after the charge had settled, and the k-mesh misses the band's extremum. It means that there is little or no barrier, and that the other is about the gap.", "The joined cell has rearranged, moving an atom of Cd in CdSe by 4.3 Å and an atom of Pr in Pr by 1.9 Å, and another search could end elsewhere.", "The crystals have begun to react or mix, and the values include that. These atoms have lost at least half of their shortest bonds to their own crystal, and are bonded to the other: 1 Cd of CdSe (from Se to Pr).", "In the joined cell, through much of the slab of Pr, some distances between neighbours have changed by about 0.5 Å beyond any strain, so it may no longer have the structure that is named."]}, "run_times": ["structure search with the learned potential PET-MAD and D3 (184 atoms): 555 s on 16 vCPUs (AMD EPYC).", "r²SCAN+rVV10 potentials and edges of a bulk crystal in our DFT code (4 atoms): 6 s on 16 vCPUs (AMD EPYC).", "HSE06 band edges of a bulk crystal in our DFT code (4 atoms): 26 s on 16 vCPUs (Intel Xeon).", "r²SCAN+rVV10 relaxation of a slab in our DFT code, 3 runs (132 to 184 atoms): 152 to 3,799 s each on 16 vCPUs (AMD EPYC).", "r²SCAN+rVV10 single point of a slab in our DFT code (184 atoms): 363 s on 60 vCPUs (Intel Xeon).", "r²SCAN+rVV10 single point of a slab in our DFT code (132 atoms): 298 s on 16 vCPUs (AMD EPYC).", "r²SCAN+rVV10 relaxation of a slab in our DFT code (52 atoms): 717 s on 16 vCPUs (AMD EPYC).", "r²SCAN+rVV10 single point of a slab in our DFT code (52 atoms): 238 s on 16 vCPUs (AMD EPYC)."]}